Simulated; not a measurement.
{"formula": "Ti6BTe2", "space_group": "P-62m", "property": "orbital make-up of the electronic states", "method": {"name": "r²SCAN, with Löwdin's projections of the states", "program": "our DFT code", "known_error": "In our tests on 61 crystals, our DFT code and VASP agreed within 0.05 eV on a centre and 1 point on a share nine times in ten, but another choice of orbitals often changes a share by 10 to 60% of itself, and typically moves a centre by 0.1 eV, or by 0.3 for an early metal's d and 0.7 for a metal's p."}, "notes": ["Our DFT code projects the states on free atoms' orbitals, made orthogonal by Löwdin's method, and our own script averages over energy, so counts and shares are approximate.", "A shell's centre is the mean energy of the middle 80% of its filled states, over all its element's atoms, and its marks are the means around their 10% and 90% points. Its count includes its share of the bonds, so a formally empty shell has one too.", "Energies are from the Fermi level, and states are counted down to −17 eV. A shell may have gaps between its marks, so its centre is a mean and needn't be a level. Weight in a distant band can pull a mark far out, and the centre too.", "Densities of states are of both spins, and are converged to about 5%, except beside narrow peaks and in dips. Those at the Fermi level are averaged over about 0.1 eV, so beside a steep edge they take in its tail.", "The rest of the states lies in shells that aren't named, such as most elements' outer s, or in no orbital, as between the atoms. Most metals' empty p shells aren't projected on, so their neighbours' counts and shares take in part of that weight.", "These states are calculated without spin–orbit coupling, which would split Te 5p."], "caution": "The crystal's structure or ground state is in some doubt; see the notes after the results.", "structure": {"cell": {"a": 6.983, "c": 3.542}, "sites": [["Ti", "3f", 0.3763, 0, 0], ["Ti", "3g", 0.776, 0, 0.5], ["B", "1a", 0, 0, 0], ["Te", "2d", "1/3", "2/3", 0.5]], "relaxed_in": "r²SCAN", "starting_structure": "a guess, made by putting other elements into another crystal's structure, and relaxing or resizing it with learned potentials"}, "values": {"filled_shells": {"Ti 3d": {"electrons_per_atom": 3.1, "centre_eV": -1.79, "lower_mark_eV": -5.2, "upper_mark_eV": -0.4}, "B 2p": {"electrons_per_atom": 2.8, "centre_eV": -2.87, "lower_mark_eV": -3.7, "upper_mark_eV": -1.9}, "Te 5s": {"electrons_per_atom": 1.6, "centre_eV": -13.58, "lower_mark_eV": -14.2, "upper_mark_eV": -11.5}, "Te 5p": {"electrons_per_atom": 4.4, "centre_eV": -5.47, "lower_mark_eV": -6.9, "upper_mark_eV": -3.3}}, "states_at_the_fermi_level_per_eV_per_atom": 1.08, "mean_states_per_eV_per_atom_in_ranges_from_the_fermi_level": {"−1.5 to 0 eV": 0.78, "−0.3 to 0 eV": 0.61, "0 to 0.3 eV": 1.26, "0 to 1.5 eV": 1.06}, "shares_at_the_fermi_level_percent": {"Ti 3d": 91, "B 2p": 2, "Te 5p": 1, "the rest": 6}, "states_at_the_fermi_level_per_eV_per_atom_of_its_element": {"Ti 3d": 1.48, "B 2p": 0.15, "Te 5s": 0.009, "Te 5p": 0.07}}, "ground_state": {"method": "r²SCAN", "program": "our DFT code", "energy_above_hull_meV_per_atom": 32, "magnetic_order": "ferromagnetic", "kind_of_order_is_decided_in_this_method": false}, "notes_on_the_results": {"notes": ["Within 1.5 eV of the Fermi level the density of states, per eV and atom and averaged over about 0.1 eV, is highest (1.79) at the upper end of that range. Within 1.5 eV of the Fermi level it is lowest (0.30) at −0.30 eV.", "The remaining notes are on the crystal's structure and ground state.", "The magnetic order is undecided, since the lowest states are too close to rank with confidence. DFT often gives a metal weak moments that the real one lacks, so this one's may not be real."]}, "run_times": {"this_property": ["Our DFT code, r²SCAN single point with density of states (9 atoms, 360 k-points, 2,299-point k-mesh for the density of states, spin-polarised): 43 s on 16 vCPUs (AMD EPYC)."]}}